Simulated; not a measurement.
{"reaction": "Ru(chd)(CO)2 + H2 → RuH2(chd)(CO)2", "what": "Oxidative addition in the gas: the metal inserts into the H–H bond of H2.", "abbreviations": {"chd": "1,3-cyclohexadiene, C6H8"}, "about": "One reaction of two uncharged molecules in the gas. The first is a precursor for atomic layer or chemical vapour deposition, a fragment of one or the product of its earlier exchanges, and the other a co-reactant, etchant, by-product or radical that it may meet. Such reactions run where doses overlap, and are only analogues of those on a surface. The reaction was listed by rule, so the same pair may react faster in another way, and its molecules may never have been made. Each is taken as a monomer, though some, such as BH3 and many of Al's, dimerise. Formulas show which atoms are joined, and no multiple bonds.", "method": {"program": "PySCF 2.15.1, in Gaussian basis sets with density fitting. Elements beyond Kr have scalar-relativistic core potentials, and lighter ones no relativity.", "search": "The learned potential OrbMol-v2 searched each molecule's shapes, conformers and spins. It sought the path from random guesses with the bonds half made, and by drawing the free molecules together, and followed each saddle down on both sides. Isomers of one complex are taken to interconvert freely.", "structures": "The lowest few forms of each molecule and the lowest path's saddles were relaxed in ωB97X-D3(BJ), in def2-TZVP with def2-SVP on C and H. So were that path's intermediates, and the reactants' complex and the deepest one where the potential binds them by over 34 kJ/mol, in one whole spin. That functional also gave the harmonic vibrations (by finite differences), the dipoles, the Mayer bond orders and the Hirshfeld charges, whose free atoms are spherical, spin-restricted Hartree–Fock ones.", "energies": "Single points on those structures in def2-TZVPD, with no counterpoise correction. ωB97M-V is the main method, and each molecule has the spin that is lowest in it. Open shells are unrestricted, and so is a singlet saddle, pair's complex or molecule with a partly filled d shell, where ωB97X-D3(BJ) finds that lower. Those states were tested for stability only in that functional, from which the others start. The d⁰ molecules of Cr, Ru and Os were tested too, unless a doubt says otherwise, but are taken as open shells only where all four functionals prefer that by 8 kJ/mol or more, since exact exchange favours it. Other singlet molecules are restricted and untested. r²SCAN has no exact exchange, and usually puts barriers too low. Spin–orbit coupling is left out, but for the levels of free O, OH and halogen atoms, which are from separate first-order PBE0 runs in our DFT code.", "thermal_terms": "Ideal gases at 1 bar, of rigid rotors with unscaled harmonic vibrations, each in one conformer. The entropy of modes under about 100 cm⁻¹ is damped by Grimme's formula. All the methods share these terms.", "rates": "Transition-state theory from the free reactants over each saddle, with Eckart's tunnelling. That is in series with their meeting, as hard spheres 5 Å across, and with the products' parting, by detailed balance with such a meeting (or for a single product, with its falling apart at kT/h). They're forward rates, in the limit of high pressure, with any complex in a steady state. An error of 10 kJ/mol changes one eightfold at 300 °C. The shared entropies' error can be tenfold too, and isn't in the spread."}, "known_errors": ["Against measurements on small molecules, ωB97M-V missed three of our five marks. Its reaction enthalpies are off by 7 kJ/mol on average (8%) in 27 cases with no transition metal, which passed, and by 20 (24%) in 14 with one, which missed. Its 16 rates of abstraction are off threefold on average, which passed. Its 12 other rates are off twentyfold, and their changes between like cases by 106%, which missed. The worst are its only two of transition metals: Ti(NMe2)4 with NH3 is ten million times too slow, for no known reason, and Fe(CO)4 with H2, which changes spin, 20,000 times too fast. Its 20 activation energies are off by 7 kJ/mol (42%), which missed. In that order CCSD(T), which lacks that Ti case, is off by 6%, 16%, elevenfold, eightfold and 21%. Four more cases have no calculated rate. Nearly all the rates are of silanes and germanes, and none is of Mo, W, Ru, Rh or Ir, nor of an exchange between centres, a silylation, an addition to an oxo or a transfer of O.", "In 47 random cases with a rate, most of them small, a separate search from other random starts gave one over ten times higher in 1 (2%), by 300,000 times, and over ten times lower in 2.", "DFT refines only the potential's lowest saddle for a stage, unless that fails. "], "molecules": {"Ru(chd)(CO)2": {"spin": "singlet", "charges_e": ["Ru +0.30"], "dipole_D": 2.56, "symmetry_number": 1}, "H2": {"spin": "singlet", "reacting_bonds": ["H–H 0.76 Å, order 1.00"], "dipole_D": 0.0, "symmetry_number": 2}, "RuH2(chd)(CO)2": {"spin": "singlet", "reacting_bonds": ["Ru–H 1.63 Å, order 0.74", "Ru–H 1.65 Å, order 0.78"], "charges_e": ["Ru +0.27"], "dipole_D": 2.37, "symmetry_number": 1}}, "the_parted_bond_in_the_product": "H–H 3.19 Å, order 0.00", "reaction_enthalpy_at_298_K_kJ_mol": {"ωB97M-V": -57.6, "PW6B95-D3(BJ)": -37.1, "PBE0-D3(BJ)": -51.7, "r²SCAN-D4": -50.5, "range": "20.5 kJ/mol, 42% of their mean size", "signs": "agree"}, "of_which_zero_point_kJ_mol": 14.8, "reaction_entropy_at_298_K_J_mol_K": -118.0, "ωB97M-V_reaction_free_energy_at_1_bar_kJ_mol": {"100 °C": -13.4, "200 °C": -1.2, "300 °C": 11.1, "400 °C": 23.5}, "paths": [{"whole_spin": "singlet", "tries": 176, "path": "The lowest found. A lower one may exist.", "stages": [{"no_barrier": "On the potential the free reactants can fall together into an intermediate with both the old and the new bonds with no barrier. ωB97X-D3(BJ) single points at 17 places on that approach, from +4 to -87 kJ/mol over those molecules in their lowest spins, show none over 4 kJ/mol, though one between two of them wouldn't show, and that functional and basis tend to bind more than ωB97M-V does."}, {"saddle_between": "an intermediate with both the old and the new bonds and the product, by descents in DFT", "imaginary_mode_cm-1": "72i", "enthalpy_over_the_free_reactants_at_298_K_kJ_mol": {"ωB97M-V": -50.8, "PW6B95-D3(BJ)": -31.6, "PBE0-D3(BJ)": -47.0, "r²SCAN-D4": -46.9, "range": "19.2 kJ/mol, 44% of their mean size", "signs": "agree"}, "of_which_zero_point_kJ_mol": 13.0, "entropy_at_298_K_J_mol_K": -132.1, "parting": ["H–H 1.55 Å, order 0.13"], "forming": ["Ru–H 1.60 Å, order 0.76", "Ru–H 1.61 Å, order 0.74"], "charge_on_the_first_reactants_atoms_e": 0.1, "structure_Å": "Ru 0.00 0.00 0.00; C 0.84 0.16 2.00; H 1.86 0.53 2.16; C -0.28 1.05 1.91; H -0.14 2.13 1.94; C -1.52 0.45 1.56; H -2.34 1.14 1.31; C -1.95 -0.86 2.21; H -2.42 -0.64 3.18; H -2.72 -1.33 1.58; C -0.74 -1.80 2.38; H -0.94 -2.78 1.93; H -0.54 -1.98 3.46; C 0.51 -1.21 1.75; H 1.35 -1.90 1.66; C 0.24 1.71 -0.90; O 0.34 2.68 -1.49; C 1.36 -0.81 -1.05; O 2.18 -1.34 -1.64; H -0.84 -1.33 -0.30; H -1.15 -0.05 -1.12"}], "lowest_complexes_found": [{"what": "an intermediate with both the old and the new bonds", "enthalpy_over_the_free_reactants_at_298_K_kJ_mol": {"ωB97M-V": -75.7, "PW6B95-D3(BJ)": -60.5, "PBE0-D3(BJ)": -73.3, "r²SCAN-D4": -67.8, "range": "15.2 kJ/mol, 22% of their mean size", "signs": "agree"}, "entropy_at_298_K_J_mol_K": -122.6, "parting": ["H–H 0.87 Å, order 0.61"], "forming": ["Ru–H 1.76 Å, order 0.34", "Ru–H 1.76 Å, order 0.34"], "charge_on_the_first_reactants_atoms_e": -0.01}]}], "rates": {"°C": [100, 200, 300, 400], "log10_rate_constant_cm3_per_molecule_and_s": {"ωB97M-V": [-8.8, -8.8, -8.9, -9.1], "PW6B95-D3(BJ)": [-9.1, -9.7, -10.1, -10.4], "PBE0-D3(BJ)": [-8.8, -8.8, -9.0, -9.3], "r²SCAN-D4": [-8.8, -8.8, -9.0, -9.3], "range": [0.3, 0.9, 1.2, 1.3]}, "ωB97M-V_log10_chance_per_collision": [0.0, 0.0, -0.1, -0.4], "ωB97M-V_limited_at_300_°C_by": "the reactants' meeting, so this is only a ceiling, and the need to line up can make the real rate far lower", "ωB97M-V_tunnelling_factor_at_the_highest_saddle": [1.0, 1.0, 1.0, 1.0]}, "doubts": ["A single product has to lose its energy in collisions, so at a reactor's low pressure the rate can be far lower, or the product may fall apart in another way.", "Some of these results are doubtful; see the notes after them."], "notes_on_the_results": {"doubts": ["In ωB97X-D3(BJ) RuH2(chd)(CO)2 has a singlet form at least 12 kJ/mol lower, in which a new H–H bond has formed, so it may not last.", "DFT didn't confirm the potential's lowest saddle for a stage of the singlet path, so the one given is from its next, which was up to 39 kJ/mol higher.", "Its highest saddle lies below the free reactants in electronic energy, where transition-state theory overstates the rate.", "The product's values are for its lowest isomer, whose new ligands are 153° apart. The path may end in a higher isomer that has them side by side, and no way between the two was sought."]}, "run_times": ["search over shapes, conformers and spins, with the learned potential OrbMol-v2, 3 runs (2 to 21 atoms): 12 to 143 s each on 4 vCPUs (AMD EPYC, Intel Xeon).", "ωB97X-D3(BJ) relaxations and vibrations, and single points in four functionals, in PySCF, 2 runs (19 to 21 atoms): 1,998 to 4,437 s each on 8 vCPUs (AMD EPYC).", "ωB97X-D3(BJ) relaxations and vibrations, and single points in four functionals, in PySCF (2 atoms): 8 s on 4 vCPUs (AMD EPYC).", "search for a reaction's path, with the learned potential OrbMol-v2, 2 runs (21 atoms): 384 to 840 s each on 16 vCPUs (AMD EPYC, Intel Xeon).", "ωB97X-D3(BJ) single points along a path, in PySCF (21 atoms): 676 s on 8 vCPUs (AMD EPYC).", "ωB97X-D3(BJ) saddle search and vibrations, and single points in four functionals, in PySCF (21 atoms): 15,418 s on 8 vCPUs (AMD EPYC).", "ωB97X-D3(BJ) relaxation of a complex, its vibrations, and single points in four functionals, in PySCF (21 atoms): 2,126 s on 8 vCPUs (AMD EPYC)."]}